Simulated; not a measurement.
{"formula": "FrY3F10", "space_group": "Fm-3m", "property": "orbital make-up of the electronic states", "method": {"name": "r²SCAN, with Löwdin's projections of the states", "program": "our DFT code", "known_error": "In our tests on 61 crystals, our DFT code and VASP agreed within 0.05 eV on a centre and 1 point on a share nine times in ten, but another choice of orbitals often changes a share by 10 to 60% of itself, and typically moves a centre by 0.1 eV, or by 0.3 for an early metal's d and 0.7 for a metal's p."}, "notes": ["Our DFT code projects the states on free atoms' orbitals, made orthogonal by Löwdin's method, and our own script averages over energy, so counts and shares are approximate.", "A shell's centre is the mean energy of the middle 80% of its filled states, over all its element's atoms, and its marks are the means around their 10% and 90% points. Its count includes its share of the bonds, so a formally empty shell has one too.", "What a shell has below the lowest energy that is counted, as in the 2s bands of N, O and F, is left out, so its count can be short.", "Energies are from the valence-band top, and states are counted down to −12 eV. A shell may have gaps between its marks, so its centre is a mean and needn't be a level. Weight in a distant band can pull a mark far out, and the centre too.", "The shares of the highest filled and the lowest empty state are means over any states that are degenerate with them. Those within 0.3 eV can differ, since a flatter band nearby can outweigh that state.", "The rest of the states lies in shells that aren't named, such as most elements' outer s, or in no orbital, as between the atoms. At the lowest empty state it is so large that the named shells are a poor description. Most metals' empty p shells aren't projected on, so their neighbours' counts and shares take in part of that weight.", "The d shell of Y is wide enough to take in part of the neighbours' states, so its weight in the filled states can be too high.", "The values leave out spin–orbit coupling.", "The remaining notes are on the crystal's structure and ground state.", "Nearly all the compounds of Fr from which the hull is built are copies of like elements' compounds, so a missing competing phase is likelier than usual.", "The gap of a halide in r²SCAN is typically 25 to 35% too narrow, by our tests.", "With spin–orbit coupling a gap in r²SCAN is usually too narrow, so it needn't be nearer the real one than the gap without."], "structure": {"cell": {"a": 11.733}, "sites": [["Fr", "8c", 0.25, 0.25, 0.25], ["Y", "24e", 0.2598, 0, 0], ["F", "32f", 0.3924, 0.3924, 0.3924], ["F", "48h", 0, 0.1638, 0.1638]], "relaxed_in": "r²SCAN", "starting_structure": "a guess, made by putting other elements into another crystal's structure, with its cell estimated from like compounds, by learned potentials and a fit to DFT's volumes"}, "values": {"filled_shells": {"Y 4d": {"electrons_per_atom": 0.9, "centre_eV": -2.33, "lower_mark_eV": -3.4, "upper_mark_eV": -1.2}, "F 2p": {"electrons_per_atom": 5.6, "centre_eV": -1.49, "lower_mark_eV": -3.0, "upper_mark_eV": -0.3}}, "shares_within_0.3_eV_of_the_valence_band_top_percent": {"F 2p": 84, "the rest": 15}, "shares_within_0.3_eV_of_the_conduction_band_bottom_percent": {"Y 4d": 74, "F 2p": 13, "the rest": 14}, "shares_of_the_highest_filled_state_percent": {"F 2p": 74, "the rest": 26}, "shares_of_the_lowest_empty_state_percent": {"Y 4d": 43, "F 2p": 10, "the rest": 46}}, "ground_state": {"method": "r²SCAN", "program": "our DFT code", "energy_above_hull_meV_per_atom": 0, "magnetic_order": "none"}, "run_times": {"this_property": ["Our DFT code, r²SCAN single point with density of states (28 atoms, 4×4×4 k-mesh, 8×8×8 k-mesh for the density of states): 90 s on 16 vCPUs (Intel Xeon)."]}}